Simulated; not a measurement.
{"material": "F-43m GaP(110) on Fd-3m Co₃O₄(110)", "family": "junctions of semiconductors and insulators", "design": {"substrate": "Co3O4", "film": "GaP", "fit": 1}, "method": "One abrupt interface between two stoichiometric slabs in vacuum, at 0 K, with the film strained to the substrate. Indices are on the axes of each space group's standard setting. Each crystal was relaxed beforehand in r²SCAN+rVV10 in VASP. The learned potential PET-MAD ranked its faces and endings, and with D3 chose the arrangement, and but for magnetic metals and some other magnets set the film's thinning and inner displacements and each slab's far face, which DFT holds as they are. r²SCAN+rVV10 in our DFT code (PAW, 480 eV, dipole correction) relaxed up to 6 Å on each side of the interface, and the same atoms of each slab alone, for up to three pairs of endings. The values are those of the pair with the highest work of separation less the cost of its two cuts, which is the potential's less what the bare slabs gain in DFT. Band edges are those of the unstrained bulk crystals in HSE06, plus any spin–orbit shift from r²SCAN in VASP, lined up by the atoms' potentials in each slab's middle, and followed to the interface along any field there.", "check_against_measurements": {"summary": "The valence offsets were compared with published measurements on 103 pairs, whatever face was measured, and the conduction offsets on 40, many of them derived from measured gaps. They were 0.91 and 0.93 eV off (root mean square). Half of the valence offsets were within 0.38 eV, but 19 missed by over 1 eV, and the worst by 3.9 eV. Sorted afterwards, those with a face that is said to be made neutral by a partly filled plane, or with a warning of a field, did no better than predicting no change, and those with a gap of over 6 eV were about 1.2 eV off. The work and the dipole are unchecked. About a fifth of the library was added after this comparison: most of its magnets, ordered alloys and semimetals, every crystal of over 24 atoms, and those with Pr, Nd or a noble gas.", "properties": {"valence offset": {"bar": "missed, with a mean error in a change of 0.92 eV, against a bar of 0.35 and 1.76 for predicting no change", "least_change_taken_as_resolved": "0.95 eV"}, "conduction offset": {"bar": "missed, with a mean error in a change of 0.70 eV, against a bar of 0.35 and 1.42 for predicting no change", "least_change_taken_as_resolved": "0.95 eV"}}}, "known_limit": "Our DFT code often warns that a k-mesh, which is shifted off Γ, lacks the crystal's symmetry. For 107 bulk crystals with that warning, the HSE06 gaps were within 0.1 eV of VASP's. Its effect on the slabs is untested.", "warnings": ["HSE06 can miss a magnet's gap by over 1 eV. It makes those of iron(III)'s and chromium(III)'s oxides too wide, and those of manganese(II)'s compounds too narrow.", "Nothing tests how far the two crystals would react in time, or whether this interface could be grown. Other faces, endings or oxygen contents can give very different values."], "caution": "Some of these results are doubtful; see the notes after them.", "substrate": {"formula": "Co3O4", "space_group": "Fd-3m", "lattice_lengths_A": [8.024, 8.024, 8.024], "face": "(110)", "cells_in_the_ending": 1, "outer_planes_before_relaxing": "CoO₂, Co₄O₄ at 1.6 Å, Co₂O₄ at 3.0 Å (the cut goes through a plane of Co₂O₄, and leaves it partly filled, with CoO₂)", "on_the_relaxed_bare_face": "each element's outermost atom lies at a depth of 0.0 Å for O and 0.2 Å for Co", "space_group_note": "The group is that without the spins. The cell was relaxed in a magnetic order of lower symmetry.", "hse06_gap_eV": 3.2, "r2scan_rvv10_gap_without_spin_orbit_coupling_eV": 1.04, "spin_orbit_coupling_included": false, "bare_ionisation_energy_eV": 7.04, "bare_electron_affinity_eV": 3.84}, "film": {"formula": "GaP", "space_group": "F-43m", "lattice_lengths_A": [5.434, 5.434, 5.434], "face": "(110)", "cells_in_the_ending": 1, "outer_planes_before_relaxing": "GaP, GaP at 1.9 Å", "on_the_relaxed_bare_face": "each element's outermost atom lies at a depth of 0.0 Å for P and 0.6 Å for Ga", "note": "The lattice lengths are the unstrained crystal's, and the bare levels the strained film's.", "hse06_gap_eV": 2.21, "r2scan_rvv10_gap_without_spin_orbit_coupling_eV": 1.79, "spin_orbit_coupling_included": true, "bare_ionisation_energy_eV": 5.86, "bare_electron_affinity_eV": 3.65}, "fit": "2 cells of GaP(110) on 1 of Co₃O₄(110), with [001] along [1-10], in 45.5 Å² and 152 atoms; the film is strained by +4.4% and +4.4% in the plane and −1.8% along its normal", "values": {"valence_offset_eV": 0.82, "conduction_offset_eV": -0.17, "work_of_separation_J_per_m2": 1.85, "shortest_distance_across_A": 1.93, "interface_dipole_eV": -0.36, "alignment": "straddling (type I), with the lower conduction edge in GaP and the higher valence edge in GaP"}, "standard_errors": {}, "definitions": {"valence_offset_eV": "The film's valence edge less the substrate's.", "conduction_offset_eV": "The film's conduction edge less the substrate's.", "work_of_separation_J_per_m2": "The energy to part the interface into two relaxed slabs, with the film still strained.", "shortest_distance_across_A": "The shortest distance between an atom of the substrate and one of the film.", "interface_dipole_eV": "How far joining raises the film's levels against the substrate's, from where a common vacuum level puts them."}, "search": ["the learned potential PET-MAD, with D3's dispersion, relaxed 32 placings, and has a work of separation of 1.66 J/m² for this one", "Co₃O₄ ends, before relaxing and in one cell of its face, in CoO₂, Co₄O₄ at 1.6 Å, Co₂O₄ at 3.0 Å (the cut goes through a plane of Co₂O₄, and leaves it partly filled, with CoO₂)", "GaP ends, before relaxing and in one cell of its face, in GaP, GaP at 1.9 Å", "the potential has no spin, and was given Ni in place of Co", "in the search, magnetic Co₃O₄ kept its bulk's structure throughout"], "other_endings": [], "bonding": "shortest distance across 1.93 Å (Ga–O, the film's atom first); contacts within 1.17 times their covalent radii and 0.7 Å of both atoms' shortest: Ga–O 2.2 per nm² at 1.93 Å, P–Co 8.8 per nm² at 2.26–2.60 Å, Ga–Co 2.2 per nm² at 2.38 Å", "magnetism": ["bulk Co₃O₄ is antiferromagnetic, with 2.5 µB on Co, which came lowest from 2 collinear starts in VASP's r²SCAN before it was relaxed, by 16 meV for each magnetic atom; longer and non-collinear orders weren't tried, and the real crystal's may differ", "in our DFT code's spheres, which differ from VASP's, its magnetic atoms nearest the interface have 2.2 to 2.4 µB on Co, against 2.2 to 2.3 µB on Co at the bare face; inside the slab they have 2.3 µB on Co", "Co₃O₄'s cells are counted as magnetic ones, and its slab's moments needn't cancel", "with spins started as in the bulk, the joined cell has 6.0 µB, and its parts 4.0"], "moments_of_the_structures_atoms_bohr_magnetons": [0.51, 2.57, 0.15, 2.6, -2.31, -0.2, -0.2, 0.06, 0.22, 0.06, 0.22, -0.09, 0.08, 0.1, -0.01, 0.07, -0.05, 2.33, -2.32, 0.0, 0.0, -0.05, 0.05, -0.05, 0.05, -0.05, 0.05, 0.0, -0.0, 0.05, -0.05, 2.33, -2.33, 0.0, 0.0, -0.05, 0.05, -0.05, 0.05, -0.05, 0.05, 0.0, 0.0, 0.05, -0.05, 2.33, -2.33, 0.0, 0.0, -0.05, 0.05, -0.05, 0.05, -0.05, 0.05, -0.0, 0.0, 0.05, -0.05, 2.33, -2.33, 0.0, 0.0, -0.05, 0.05, -0.05, 0.05, -0.05, 0.05, -0.0, 0.0, 0.05, -0.05, 2.33, -2.33, 0.0, 0.0, -0.05, 0.05, -0.05, 0.05, -0.05, 0.05, -0.0, 0.0, 0.05, -0.05, 2.34, -2.32, 0.0, -0.0, -0.05, 0.05, -0.05, 0.05, -0.05, 0.07, -0.03, 0.02, 0.06, -0.05, 2.43, -2.17, -0.01, 0.04, -0.04, 0.13, -0.0, 0.06, -0.02, 1.1, 0.31, -0.0, -0.0, -0.0, -0.0, -0.0, -0.0, -0.0, -0.0, -0.0, -0.0, -0.0, -0.0, -0.0, -0.0, -0.0, -0.0, 0.0, -0.0, -0.0, 0.0, -0.0, -0.0, -0.0, -0.0, 0.0, -0.0, 0.0, 0.0, -0.0, -0.0, 0.0, 0.0, 0.0, 0.0, -0.0, 0.0, -0.0, 0.0, 0.0, -0.0], "structure": {"cell_A": [[5.674, 0.0, 0.0], [0.0, 8.024, 0.0], [0.0, 0.0, 53.76]], "symbols": "O Co O Co Co Co Co O O O O O O Co Co O O Co Co Co Co O O O O O O Co Co O O Co Co Co Co O O O O O O Co Co O O Co Co Co Co O O O O O O Co Co O O Co Co Co Co O O O O O O Co Co O O Co Co Co Co O O O O O O Co Co O O Co Co Co Co O O O O O O Co Co O O Co Co Co Co O O O O O Co O Ga P Ga P Ga P Ga P Ga P Ga P Ga P Ga P Ga P Ga P Ga P Ga P Ga P Ga P Ga P Ga P Ga P Ga P Ga P Ga P", "substrate_atoms": 112, "positions_from_the_learned_potential_A": [[0.0, 0.9, 6.72], [0.0, 7.02, 6.87], [0.0, 5.12, 7.02], [0.0, 2.01, 8.29], [2.84, 0.0, 8.29], [4.26, 5.01, 8.29], [1.42, 5.01, 8.29], [1.27, 6.92, 8.29], [1.56, 3.11, 8.29], [4.4, 6.92, 8.29], [4.11, 3.11, 8.29], [0.0, 5.12, 9.56], [2.84, 4.91, 9.56], [2.84, 3.01, 9.71], [0.0, 7.02, 9.71], [0.0, 0.9, 9.85], [2.84, 1.11, 9.85], [2.84, 6.02, 11.13], [0.0, 4.01, 11.13], [1.42, 1.0, 11.13], [4.26, 1.0, 11.13], [4.11, 2.91, 11.13], [4.4, 7.12, 11.13], [1.56, 2.91, 11.13], [1.27, 7.12, 11.13], [2.84, 1.11, 12.4], [0.0, 0.9, 12.4], [5.67, 7.02, 12.54], [2.84, 3.01, 12.54], [2.84, 4.91, 12.69], [0.0, 5.12, 12.69], [0.0, 2.01, 13.96], [2.84, 0.0, 13.96], [4.26, 5.01, 13.96], [1.42, 5.01, 13.96], [1.27, 6.92, 13.96], [1.56, 3.11, 13.96], [4.4, 6.92, 13.96], [4.11, 3.11, 13.96], [5.67, 5.12, 15.24], [2.84, 4.91, 15.24], [2.84, 3.01, 15.38], [5.67, 7.02, 15.38], [0.0, 0.9, 15.53], [2.84, 1.11, 15.53], [2.84, 6.02, 16.8], [5.67, 4.01, 16.8], [1.42, 1.0, 16.8], [4.26, 1.0, 16.8], [4.11, 2.91, 16.8], [4.4, 7.12, 16.8], [1.56, 2.91, 16.8], [1.27, 7.12, 16.8], [2.84, 1.11, 18.07], [5.67, 0.9, 18.07], [0.0, 7.02, 18.22], [2.84, 3.01, 18.22], [2.84, 4.91, 18.36], [5.67, 5.12, 18.36], [5.67, 2.01, 19.64], [2.84, 0.0, 19.64], [4.26, 5.01, 19.64], [1.42, 5.01, 19.64], [1.27, 6.92, 19.64], [1.56, 3.11, 19.64], [4.4, 6.92, 19.64], [4.11, 3.11, 19.64], [0.0, 5.12, 20.91], [2.84, 4.91, 20.91], [2.84, 3.01, 21.05], [0.0, 7.02, 21.05], [5.67, 0.9, 21.2], [2.84, 1.11, 21.2], [2.84, 6.02, 22.47], [0.0, 4.01, 22.47], [1.42, 1.0, 22.47], [4.26, 1.0, 22.47], [4.11, 2.91, 22.47], [4.4, 7.12, 22.47], [1.56, 2.91, 22.47], [1.27, 7.12, 22.47], [2.84, 1.11, 23.75], [0.0, 0.9, 23.75], [0.0, 7.02, 23.89], [2.84, 3.01, 23.89], [2.84, 4.91, 24.04], [0.0, 5.12, 24.04], [0.0, 2.01, 25.31], [2.84, 0.0, 25.31], [4.26, 5.01, 25.31], [1.42, 5.01, 25.31], [1.27, 6.92, 25.31], [1.56, 3.11, 25.31], [4.4, 6.92, 25.31], [4.11, 3.11, 25.31], [0.0, 5.12, 26.58], [2.84, 4.91, 26.58], [2.84, 3.01, 26.73], [0.0, 7.02, 26.73], [0.0, 0.9, 26.87], [2.84, 1.11, 26.87], [2.84, 6.02, 28.15], [0.0, 4.01, 28.15], [1.42, 1.0, 28.15], [4.26, 1.0, 28.15], [4.11, 2.91, 28.15], [4.4, 7.12, 28.15], [1.56, 2.91, 28.15], [1.27, 7.12, 28.15], [2.84, 1.11, 29.42], [2.84, 3.01, 29.57], [2.84, 4.91, 29.71], [3.58, 4.99, 46.47], [2.46, 2.98, 47.04], [1.12, 2.98, 45.07], [5.42, 4.99, 45.02], [3.95, 4.99, 43.11], [2.55, 2.99, 43.14], [1.12, 2.99, 41.25], [5.41, 4.99, 41.25], [3.96, 4.99, 39.36], [2.58, 2.99, 39.36], [1.12, 2.99, 37.47], [5.41, 4.99, 37.47], [3.96, 4.99, 35.59], [2.58, 2.99, 35.59], [1.05, 3.03, 33.77], [5.34, 5.01, 33.65], [3.75, 5.1, 31.57], [2.76, 2.94, 31.92], [0.77, 2.95, 30.7], [5.55, 4.95, 30.11], [3.58, 0.98, 46.47], [2.46, 6.99, 47.04], [1.12, 7.0, 45.07], [5.42, 0.98, 45.02], [3.95, 0.98, 43.11], [2.55, 7.0, 43.14], [1.12, 7.0, 41.25], [5.41, 0.98, 41.25], [3.96, 0.98, 39.36], [2.58, 7.0, 39.36], [1.12, 7.0, 37.47], [5.41, 0.98, 37.47], [3.96, 0.98, 35.59], [2.58, 7.0, 35.59], [1.07, 6.96, 33.77], [5.43, 0.96, 33.73], [3.93, 0.88, 31.87], [2.5, 7.05, 31.89], [1.02, 6.95, 30.09], [5.48, 0.95, 30.07]], "relaxed_positions_A": [[0.0, 0.9, 6.72], [0.0, 7.02, 6.87], [0.0, 5.12, 7.02], [0.0, 2.01, 8.29], [2.84, 0.0, 8.29], [4.26, 5.01, 8.29], [1.42, 5.01, 8.29], [1.27, 6.92, 8.29], [1.56, 3.11, 8.29], [4.4, 6.92, 8.29], [4.11, 3.11, 8.29], [0.0, 5.12, 9.56], [2.84, 4.91, 9.56], [2.84, 3.01, 9.71], [0.0, 7.02, 9.71], [0.0, 0.9, 9.85], [2.84, 1.11, 9.85], [2.84, 6.02, 11.13], [0.0, 4.01, 11.13], [1.42, 1.0, 11.13], [4.26, 1.0, 11.13], [4.11, 2.91, 11.13], [4.4, 7.12, 11.13], [1.56, 2.91, 11.13], [1.27, 7.12, 11.13], [2.84, 1.11, 12.4], [0.0, 0.9, 12.4], [5.67, 7.02, 12.54], [2.84, 3.01, 12.54], [2.84, 4.91, 12.69], [0.0, 5.12, 12.69], [0.0, 2.01, 13.96], [2.84, 0.0, 13.96], [4.26, 5.01, 13.96], [1.42, 5.01, 13.96], [1.27, 6.92, 13.96], [1.56, 3.11, 13.96], [4.4, 6.92, 13.96], [4.11, 3.11, 13.96], [5.67, 5.12, 15.24], [2.84, 4.91, 15.24], [2.84, 3.01, 15.38], [5.67, 7.02, 15.38], [0.0, 0.9, 15.53], [2.84, 1.11, 15.53], [2.84, 6.02, 16.8], [5.67, 4.01, 16.8], [1.42, 1.0, 16.8], [4.26, 1.0, 16.8], [4.11, 2.91, 16.8], [4.4, 7.12, 16.8], [1.56, 2.91, 16.8], [1.27, 7.12, 16.8], [2.84, 1.11, 18.07], [5.67, 0.9, 18.07], [0.0, 7.02, 18.22], [2.84, 3.01, 18.22], [2.84, 4.91, 18.36], [5.67, 5.12, 18.36], [5.67, 2.01, 19.64], [2.84, 0.0, 19.64], [4.26, 5.01, 19.64], [1.42, 5.01, 19.64], [1.27, 6.92, 19.64], [1.56, 3.11, 19.64], [4.4, 6.92, 19.64], [4.11, 3.11, 19.64], [0.0, 5.12, 20.91], [2.84, 4.91, 20.91], [2.84, 3.01, 21.05], [0.0, 7.02, 21.05], [5.67, 0.9, 21.2], [2.84, 1.11, 21.2], [2.84, 6.02, 22.47], [0.0, 4.01, 22.47], [1.42, 1.0, 22.47], [4.26, 1.0, 22.47], [4.11, 2.91, 22.47], [4.4, 7.12, 22.47], [1.56, 2.91, 22.47], [1.27, 7.12, 22.47], [2.84, 1.11, 23.75], [0.0, 0.9, 23.75], [0.0, 7.02, 23.89], [2.84, 3.01, 23.89], [2.84, 4.91, 24.04], [0.0, 5.12, 24.04], [-0.01, 1.98, 25.33], [2.85, -0.02, 25.31], [4.26, 5.01, 25.3], [1.42, 5.02, 25.3], [1.27, 6.91, 25.32], [1.55, 3.11, 25.29], [4.43, 6.92, 25.33], [4.1, 3.11, 25.3], [-0.0, 5.12, 26.57], [2.83, 4.91, 26.56], [2.81, 3.0, 26.7], [0.0, 7.01, 26.79], [-0.01, 0.87, 26.9], [2.82, 1.11, 26.84], [3.02, 5.89, 28.18], [-0.07, 4.02, 28.1], [1.43, 1.01, 28.11], [4.24, 0.99, 28.19], [4.07, 2.9, 28.08], [4.34, 7.15, 28.09], [1.49, 2.91, 28.07], [1.41, 7.1, 28.19], [2.79, 1.12, 29.38], [2.86, 3.0, 29.58], [2.82, 4.82, 29.64], [3.57, 4.98, 46.54], [2.45, 2.97, 47.11], [1.11, 2.97, 45.14], [5.42, 4.98, 45.09], [3.94, 4.98, 43.18], [2.55, 2.98, 43.21], [1.11, 2.98, 41.32], [5.41, 4.98, 41.32], [3.95, 4.98, 39.43], [2.57, 2.98, 39.43], [1.11, 2.98, 37.55], [5.41, 4.98, 37.55], [3.95, 4.98, 35.66], [2.57, 2.98, 35.66], [1.05, 3.0, 33.82], [5.35, 5.0, 33.74], [3.84, 5.07, 31.75], [2.73, 2.94, 31.95], [0.74, 2.95, 30.68], [5.53, 4.99, 30.17], [3.57, 0.97, 46.54], [2.45, 6.98, 47.11], [1.11, 6.99, 45.14], [5.42, 0.97, 45.09], [3.94, 0.97, 43.18], [2.55, 6.99, 43.21], [1.11, 6.99, 41.32], [5.41, 0.97, 41.32], [3.95, 0.97, 39.43], [2.57, 6.99, 39.43], [1.11, 6.99, 37.55], [5.41, 0.97, 37.55], [3.95, 0.97, 35.66], [2.57, 6.99, 35.66], [1.09, 6.96, 33.81], [5.42, 0.95, 33.79], [3.93, 0.87, 31.93], [2.53, 7.01, 31.92], [1.08, 6.98, 30.08], [5.44, 0.93, 30.11]], "largest_force_eV_per_A": 0.076}, "notes_on_the_results": {"warnings": ["Alone, the slab of Co₃O₄ has states deep in its gap, as a face that isn't fully reconstructed does. Its bare levels, the dipole and the work may therefore be far from a real surface's, and so may the line-up where the crystals hardly bond."]}, "run_times": ["structure search with the learned potential PET-MAD and D3 (152 atoms): 181 s on 16 vCPUs (AMD EPYC).", "r²SCAN+rVV10 potentials and edges of a bulk crystal in our DFT code, 2 runs (2 to 14 atoms): 3 to 15 s each on 16 vCPUs (AMD EPYC).", "HSE06 band edges of a bulk crystal in our DFT code, 2 runs (2 to 14 atoms): 8 to 31 s each on 16 vCPUs (AMD EPYC, Intel Xeon).", "r²SCAN+rVV10 relaxation of a slab in our DFT code, 5 runs (40 to 152 atoms): 30 to 4,522 s each on 16 vCPUs (AMD EPYC, Intel Xeon).", "r²SCAN+rVV10 single point of a slab in our DFT code (152 atoms): 1,098 s on 60 vCPUs (Intel Xeon).", "r²SCAN+rVV10 single point of a slab in our DFT code, 2 runs (40 to 112 atoms): 23 to 987 s each on 16 vCPUs (Intel Xeon)."]}